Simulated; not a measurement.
{"series": "Adsorption of CHx on bare α-Al₂O₃(0001)", "what_changes": "the number of H", "about": "These values are gathered from the members' own records, and the series may have further members that aren't given here. A pair of members is compared in the methods that have both. The methods disagree on it if two put it in opposite orders, each by more than any stated margin, and it's otherwise too close to tell if one is within that margin. Signs are counted likewise. A percentage is null where the mean size is within the margin. Agreement between methods doesn't show that they're right.", "quantities": [{"quantity": "adsorption energy, in eV", "methods_and_checks": ["Plane-wave PAW DFT, with one adsorbate in a periodic slab's cell. A learned potential proposed the poses, r²SCAN+rVV10 relaxed the best, and the other functionals took its lowest structure, which they relaxed again on metals and left as it was elsewhere, so another form may be lower in them. Each value is for the lowest structure found in which the adsorbate stays whole, counted from the clean slab and the free adsorbate, and is negative for binding. A member that reacted in every start, or in effect in its lowest structure, is missing. Reactions weren't searched for and no barrier was calculated, so a member with no remark on a lower product may be only metastable too. Members can also differ in their cell, as each one's coverage shows, and unlike surfaces in their slab's thickness and in how fully they're ended."], "members": [{"member": "CH2", "note": "0.7 per nm²; C bonded to the surface's Al at 1.92 Å; its class is unchecked against measurements", "r²SCAN+rVV10": -2.79, "rev-vdW-DF2": -3.05, "RPBE-D3": -2.88, "HSE06-D3": -2.95, "ωB97M-V": -3.05}, {"member": "CH3", "note": "0.7 per nm²; C bonded to the surface's Al at 2.27 Å; its class is unchecked against measurements", "r²SCAN+rVV10": -0.67, "rev-vdW-DF2": -0.69, "RPBE-D3": -0.63, "HSE06-D3": -0.65, "ωB97M-V": -0.57}, {"member": "CH4", "note": "0.7 per nm²; C partly bonded to the surface's Al at 2.38 Å", "r²SCAN+rVV10": -0.38, "rev-vdW-DF2": -0.29, "RPBE-D3": -0.26, "HSE06-D3": -0.4, "ωB97M-V": -0.37}], "agreement": {"margin": 0.05, "all methods": {"on_each_member's_sign": {"agree": 3, "disagree": 0}, "on_each_pair's_order": {"agree": 3, "disagree": 0}}, "rev-vdW-DF2 against r²SCAN+rVV10": {"on_each_member's_sign": {"agree": 3, "disagree": 0}, "on_each_pair's_order": {"agree": 3, "disagree": 0}, "mean_difference": -0.0633, "mean_absolute_difference_as_percent_of_the_mean_size": 9.6, "mean_absolute_difference_in_changes_between_members_as_percent_of_their_mean_size": 14.5}, "RPBE-D3 against r²SCAN+rVV10": {"on_each_member's_sign": {"agree": 3, "disagree": 0}, "on_each_pair's_order": {"agree": 3, "disagree": 0}, "mean_difference": 0.0233, "mean_absolute_difference_as_percent_of_the_mean_size": 6.5, "mean_absolute_difference_in_changes_between_members_as_percent_of_their_mean_size": 8.7}, "HSE06-D3 against r²SCAN+rVV10": {"on_each_member's_sign": {"agree": 3, "disagree": 0}, "on_each_pair's_order": {"agree": 3, "disagree": 0}, "mean_difference": -0.0533, "mean_absolute_difference_as_percent_of_the_mean_size": 5.2, "mean_absolute_difference_in_changes_between_members_as_percent_of_their_mean_size": 7.5}, "ωB97M-V against r²SCAN+rVV10": {"on_each_member's_sign": {"agree": 3, "disagree": 0}, "on_each_pair's_order": {"agree": 3, "disagree": 0}, "mean_difference": -0.05, "mean_absolute_difference_as_percent_of_the_mean_size": 9.6, "mean_absolute_difference_in_changes_between_members_as_percent_of_their_mean_size": 14.9}}}]}